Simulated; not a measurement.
{"series": "Adsorption of the methylchlorosilanes on Si(110), with one H on each top Si atom", "what_changes": "the number of Cl", "about": "These values are gathered from the members' own records, and the series may have further members that aren't given here. A pair of members is compared in the methods that have both. The methods disagree on it if two put it in opposite orders, each by more than any stated margin, and it's otherwise too close to tell if one is within that margin. Signs are counted likewise. A percentage is null where the mean size is within the margin. Agreement between methods doesn't show that they're right.", "quantities": [{"quantity": "adsorption energy, in eV", "methods_and_checks": ["Plane-wave PAW DFT, with one adsorbate in a periodic slab's cell. A learned potential proposed the poses, r²SCAN+rVV10 relaxed the best, and the other functionals took its lowest structure, which they relaxed again on metals and left as it was elsewhere, so another form may be lower in them. Each value is for the lowest structure found in which the adsorbate stays whole, counted from the clean slab and the free adsorbate, and is negative for binding. A member that reacted in every start, or in effect in its lowest structure, is missing. Reactions weren't searched for and no barrier was calculated, so a member with no remark on a lower product may be only metastable too. Members can also differ in their cell, as each one's coverage shows, and unlike surfaces in their slab's thickness and in how fully they're ended."], "members": [{"member": "SiMe4", "note": "0.8 per nm²; no bond to the surface; its class is unchecked against measurements", "r²SCAN+rVV10": -0.28, "rev-vdW-DF2": -0.29, "RPBE-D3": -0.3, "HSE06-D3": -0.37, "ωB97M-V": -0.34}, {"member": "SiMe3Cl", "note": "0.8 per nm²; no bond to the surface; its class is unchecked against measurements", "r²SCAN+rVV10": -0.3, "rev-vdW-DF2": -0.31, "RPBE-D3": -0.31, "HSE06-D3": -0.4, "ωB97M-V": -0.37}, {"member": "SiCl4", "note": "0.8 per nm²; no bond to the surface; its class is unchecked against measurements", "r²SCAN+rVV10": -0.3, "rev-vdW-DF2": -0.3, "RPBE-D3": -0.3, "HSE06-D3": -0.42, "ωB97M-V": -0.37}], "agreement": {"margin": 0.05, "all methods": {"on_each_member's_sign": {"agree": 3, "disagree": 0}, "on_each_pair's_order": {"agree": 0, "disagree": 0, "too_close_to_tell": 3}}, "rev-vdW-DF2 against r²SCAN+rVV10": {"on_each_member's_sign": {"agree": 3, "disagree": 0}, "on_each_pair's_order": {"agree": 0, "disagree": 0, "too_close_to_tell": 3}, "mean_difference": -0.00667, "mean_absolute_difference_as_percent_of_the_mean_size": 2.3, "mean_absolute_difference_in_changes_between_members_as_percent_of_their_mean_size": null}, "RPBE-D3 against r²SCAN+rVV10": {"on_each_member's_sign": {"agree": 3, "disagree": 0}, "on_each_pair's_order": {"agree": 0, "disagree": 0, "too_close_to_tell": 3}, "mean_difference": -0.01, "mean_absolute_difference_as_percent_of_the_mean_size": 3.4, "mean_absolute_difference_in_changes_between_members_as_percent_of_their_mean_size": null}, "HSE06-D3 against r²SCAN+rVV10": {"on_each_member's_sign": {"agree": 3, "disagree": 0}, "on_each_pair's_order": {"agree": 0, "disagree": 0, "too_close_to_tell": 3}, "mean_difference": -0.103, "mean_absolute_difference_as_percent_of_the_mean_size": 35.2, "mean_absolute_difference_in_changes_between_members_as_percent_of_their_mean_size": null}, "ωB97M-V against r²SCAN+rVV10": {"on_each_member's_sign": {"agree": 3, "disagree": 0}, "on_each_pair's_order": {"agree": 0, "disagree": 0, "too_close_to_tell": 3}, "mean_difference": -0.0667, "mean_absolute_difference_as_percent_of_the_mean_size": 22.7, "mean_absolute_difference_in_changes_between_members_as_percent_of_their_mean_size": null}}}]}